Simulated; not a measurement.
{"reaction": "Ta(N(CH3)2)5 + AlH3 → TaH(N(CH3)2)4 + AlH2(N(CH3)2)", "what": "Exchange of ligands in the gas: N(CH3)2 on Ta changes places with H on the Al of AlH3.", "about": "One reaction of two uncharged molecules in the gas. The first is a precursor for atomic layer or chemical vapour deposition, a fragment of one or the product of its earlier exchanges, and the other a co-reactant, etchant, by-product or radical that it may meet. Such reactions run where doses overlap, and are only analogues of those on a surface. The reaction was listed by rule, so the same pair may react faster in another way, and its molecules may never have been made. Each is taken as a monomer, though some, such as BH3 and many of Al's, dimerise. Formulas show which atoms are joined, and no multiple bonds.", "method": {"program": "PySCF 2.15.1, in Gaussian basis sets with density fitting. Elements beyond Kr have scalar-relativistic core potentials, and lighter ones no relativity.", "search": "The learned potential OrbMol-v2 searched each molecule's shapes, conformers and spins. It sought the path from random guesses with the bonds half made, and by drawing the free molecules together, and followed each saddle down on both sides. Isomers of one complex are taken to interconvert freely.", "structures": "The lowest few forms of each molecule and the lowest path's saddles were relaxed in ωB97X-D3(BJ), in def2-TZVP with def2-SVP on C and H. So were that path's intermediates, and the reactants' complex and the deepest one where the potential binds them by over 34 kJ/mol, in one whole spin. That functional also gave the harmonic vibrations (by finite differences), the dipoles, the Mayer bond orders and the Hirshfeld charges, whose free atoms are spherical, spin-restricted Hartree–Fock ones.", "energies": "Single points on those structures in def2-TZVPD, with no counterpoise correction. ωB97M-V is the main method, and each molecule has the spin that is lowest in it. Open shells are unrestricted, and so is a singlet saddle, pair's complex or molecule with a partly filled d shell, where ωB97X-D3(BJ) finds that lower. Those states were tested for stability only in that functional, from which the others start. The d⁰ molecules of Cr, Ru and Os were tested too, unless a doubt says otherwise, but are taken as open shells only where all four functionals prefer that by 8 kJ/mol or more, since exact exchange favours it. Other singlet molecules are restricted and untested. r²SCAN has no exact exchange, and usually puts barriers too low. Spin–orbit coupling is left out, but for the levels of free O, OH and halogen atoms, which are from separate first-order PBE0 runs in our DFT code.", "thermal_terms": "Ideal gases at 1 bar, of rigid rotors with unscaled harmonic vibrations, each in one conformer. The entropy of modes under about 100 cm⁻¹ is damped by Grimme's formula. All the methods share these terms."}, "known_errors": ["Against measurements on small molecules, ωB97M-V missed three of our five marks. Its reaction enthalpies are off by 7 kJ/mol on average (8%) in 27 cases with no transition metal, which passed, and by 20 (24%) in 14 with one, which missed. Its 16 rates of abstraction are off threefold on average, which passed. Its 12 other rates are off twentyfold, and their changes between like cases by 106%, which missed. The worst are its only two of transition metals: Ti(NMe2)4 with NH3 is ten million times too slow, for no known reason, and Fe(CO)4 with H2, which changes spin, 20,000 times too fast. Its 20 activation energies are off by 7 kJ/mol (42%), which missed. In that order CCSD(T), which lacks that Ti case, is off by 6%, 16%, elevenfold, eightfold and 21%. Four more cases have no calculated rate. Nearly all the rates are of silanes and germanes, and none is of Mo, W, Ru, Rh or Ir, nor of an exchange between centres, a silylation, an addition to an oxo or a transfer of O.", "In 47 random cases with a rate, most of them small, a separate search from other random starts gave one over ten times higher in 1 (2%), by 300,000 times, and over ten times lower in 2.", "DFT refines only the potential's lowest saddle for a stage, unless that fails. "], "molecules": {"Ta(N(CH3)2)5": {"spin": "singlet", "reacting_bonds": ["Ta–N 2.02 Å, order 1.10"], "charges_e": ["Ta +0.73"], "dipole_D": 0.64, "symmetry_number": 2}, "AlH3": {"spin": "singlet", "reacting_bonds": ["Al–H 1.59 Å, order 0.95"], "charges_e": ["Al +0.49"], "dipole_D": 0.0, "symmetry_number": 6}, "TaH(N(CH3)2)4": {"spin": "singlet", "reacting_bonds": ["Ta–H 1.78 Å, order 0.99"], "charges_e": ["Ta +0.65"], "dipole_D": 1.89, "symmetry_number": 1}, "AlH2(N(CH3)2)": {"spin": "singlet", "reacting_bonds": ["Al–N 1.77 Å, order 1.20"], "charges_e": ["Al +0.49"], "dipole_D": 1.06, "symmetry_number": 2}}, "reaction_enthalpy_at_298_K_kJ_mol": {"ωB97M-V": -33.0, "PW6B95-D3(BJ)": -29.1, "PBE0-D3(BJ)": -36.2, "r²SCAN-D4": -35.4, "range": "7.1 kJ/mol, 21% of their mean size", "signs": "agree"}, "of_which_zero_point_kJ_mol": 5.5, "reaction_entropy_at_298_K_J_mol_K": 42.2, "ωB97M-V_reaction_free_energy_at_1_bar_kJ_mol": {"100 °C": -48.7, "200 °C": -52.7, "300 °C": -56.6, "400 °C": -60.5}, "paths": [{"whole_spin": "singlet", "tries": 124, "path": "The lowest found, which DFT didn't confirm whole, so it has no rate. A lower one may exist.", "stages": [{"no_barrier": "On the potential the free reactants can fall together into an intermediate with both the old and the new bonds with no barrier. ωB97X-D3(BJ) single points at 22 places on that approach, from +7 to -201 kJ/mol over those molecules in their lowest spins, show none over 4 kJ/mol, though one between two of them wouldn't show, and that functional and basis tend to bind more than ωB97M-V does."}, {"no_saddle_in_DFT": "The potential has one between an intermediate with both the old and the new bonds and the products' complex. Its run crashed, or ran out of time or memory."}], "lowest_complexes_found": [{"what": "the products' complex", "enthalpy_over_the_free_reactants_at_298_K_kJ_mol": {"ωB97M-V": -169.2, "PW6B95-D3(BJ)": -167.2, "PBE0-D3(BJ)": -163.3, "r²SCAN-D4": -155.0, "range": "14.2 kJ/mol, 9% of their mean size", "signs": "agree"}, "entropy_at_298_K_J_mol_K": -183.5, "parting": ["Ta–N 2.37 Å, order 0.41", "Al–H 2.30 Å, order 0.09"], "forming": ["Ta–H 1.80 Å, order 0.83", "Al–N 1.91 Å, order 0.70"], "other_bonds_between_the_two": ["N–Al 1.96 Å, order 0.61"], "charge_on_the_first_reactants_atoms_e": 0.2}, {"what": "an intermediate with both the old and the new bonds", "enthalpy_over_the_free_reactants_at_298_K_kJ_mol": {"ωB97M-V": -159.4, "PW6B95-D3(BJ)": -160.5, "PBE0-D3(BJ)": -161.2, "r²SCAN-D4": -156.7, "range": "4.5 kJ/mol, 3% of their mean size", "signs": "agree"}, "entropy_at_298_K_J_mol_K": -169.0, "parting": ["Ta–N 2.34 Å, order 0.41", "Al–H 1.67 Å, order 0.57"], "forming": ["Ta–H 2.00 Å, order 0.30", "Al–N 1.93 Å, order 0.69"], "other_bonds_between_the_two": ["Ta–Al 2.92 Å, order 0.17"], "charge_on_the_first_reactants_atoms_e": 0.16}, {"what": "the reactants' complex", "enthalpy_over_the_free_reactants_at_298_K_kJ_mol": {"ωB97M-V": -107.2, "PW6B95-D3(BJ)": -111.2, "PBE0-D3(BJ)": -112.9, "r²SCAN-D4": -109.2, "range": "5.7 kJ/mol, 5% of their mean size", "signs": "agree"}, "entropy_at_298_K_J_mol_K": -163.5, "parting": ["Ta–N 2.29 Å, order 0.50", "Al–H 1.61 Å, order 0.90"], "forming": ["Ta–H 3.90 Å, order 0.00", "Al–N 1.99 Å, order 0.59"], "charge_on_the_first_reactants_atoms_e": 0.37}]}], "run_times": ["search over shapes, conformers and spins, with the learned potential OrbMol-v2, 2 runs (38 to 46 atoms): 218 to 223 s each on 16 vCPUs (AMD EPYC, Intel Xeon).", "ωB97X-D3(BJ) relaxations and vibrations, and single points in four functionals, in PySCF (46 atoms): 8,512 s on 32 vCPUs (AMD EPYC).", "search over shapes, conformers and spins, with the learned potential OrbMol-v2, 2 runs (4 to 12 atoms): 13 to 33 s each on 4 vCPUs (AMD EPYC, Intel Xeon).", "ωB97X-D3(BJ) relaxations and vibrations, and single points in four functionals, in PySCF, 2 runs (4 to 12 atoms): 15 to 282 s each on 4 vCPUs (AMD EPYC).", "ωB97X-D3(BJ) relaxations and vibrations, and single points in four functionals, in PySCF (38 atoms): 7,620 s on 16 vCPUs (AMD EPYC).", "search for a reaction's path, with the learned potential OrbMol-v2 (50 atoms): 3,368 s on 16 vCPUs (Intel Xeon).", "ωB97X-D3(BJ) single points along a path, in PySCF (50 atoms): 1,235 s on 32 vCPUs (AMD EPYC).", "a saddle search in PySCF, with no result as it passed its time limit: 60,004 s on 32 vCPUs (Intel Xeon).", "a saddle search in PySCF, with no result as it passed its time limit: 60,004 s on 60 vCPUs (AMD EPYC).", "ωB97X-D3(BJ) relaxation of a complex, its vibrations, and single points in four functionals, in PySCF, 3 runs (50 atoms): 12,732 to 15,783 s each on 32 vCPUs (AMD EPYC)."]}